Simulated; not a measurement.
{"series": "Adsorption of the compounds MCl4 on α-cristobalite SiO₂(101) with 4.9 Cl per nm², beyond DFT", "what_changes": "the central atom M", "about": "These values are gathered from the members' own records, and the series may have further members that aren't given here. A pair of members is compared in the methods that have both. The methods disagree on it if two put it in opposite orders, each by more than any stated margin, and it's otherwise too close to tell if one is within that margin. Signs are counted likewise. A percentage is null where the mean size is within the margin. Agreement between methods doesn't show that they're right.", "quantities": [{"quantity": "adsorption energy, in eV", "methods_and_checks": ["Plane-wave PAW DFT, with one adsorbate in a periodic slab's cell. A learned potential proposed the poses, r²SCAN+rVV10 relaxed the best, and the other functionals took its lowest structure, which they relaxed again on metals and left as it was elsewhere, so another form may be lower in them. Each value is for the lowest structure found in which the adsorbate stays whole, counted from the clean slab and the free adsorbate, and is negative for binding. A member that reacted in every start, or in effect in its lowest structure, is missing. Reactions weren't searched for and no barrier was calculated, so a member with no remark on a lower product may be only metastable too. Members can also differ in their cell, as each one's coverage shows, and unlike surfaces in their slab's thickness and in how fully they're ended. The methods beyond DFT are single points on r²SCAN+rVV10's structures. The RPA takes the whole slab and PBEsol's orbitals, and rSE adds renormalised single excitations. A CCSD(T)-corrected value is RPA+rSE's on the slab, or failing that r²SCAN+rVV10's, plus CCSD(T)'s difference from it on a capped cluster."], "members": [{"member": "SiCl4", "note": "0.6 per nm²; no bond to the surface; in r²SCAN+rVV10 its class is unchecked against measurements; in CCSD(T) its class is unchecked against measurements", "CCSD(T)-corrected": -0.33, "RPA+rSE": -0.33, "RPA": -0.25, "r²SCAN+rVV10": -0.32, "rev-vdW-DF2": -0.28, "RPBE-D3": -0.27, "HSE06-D3": -0.43, "ωB97M-V": -0.39}, {"member": "HfCl4", "note": "0.6 per nm²; Hf bonded to the surface's Cl at 3.13 Å; in r²SCAN+rVV10 its class is unchecked against measurements; in CCSD(T) its class is unchecked against measurements", "CCSD(T)-corrected": -0.37, "RPA+rSE": -0.4, "RPA": -0.26, "r²SCAN+rVV10": -0.37, "rev-vdW-DF2": -0.29, "RPBE-D3": -0.25, "HSE06-D3": -0.5, "ωB97M-V": -0.45}], "agreement": {"margin": 0.05, "all methods": {"on_each_member's_sign": {"agree": 2, "disagree": 0}, "on_each_pair's_order": {"agree": 0, "disagree": 0, "too_close_to_tell": 1}}, "RPA+rSE against CCSD(T)-corrected": {"on_each_member's_sign": {"agree": 2, "disagree": 0}, "on_each_pair's_order": {"agree": 0, "disagree": 0, "too_close_to_tell": 1}, "mean_difference": -0.015, "mean_absolute_difference_as_percent_of_the_mean_size": 4.3, "mean_absolute_difference_in_changes_between_members_as_percent_of_their_mean_size": null}, "RPA against CCSD(T)-corrected": {"on_each_member's_sign": {"agree": 2, "disagree": 0}, "on_each_pair's_order": {"agree": 0, "disagree": 0, "too_close_to_tell": 1}, "mean_difference": 0.095, "mean_absolute_difference_as_percent_of_the_mean_size": 27.1, "mean_absolute_difference_in_changes_between_members_as_percent_of_their_mean_size": null}, "r²SCAN+rVV10 against CCSD(T)-corrected": {"on_each_member's_sign": {"agree": 2, "disagree": 0}, "on_each_pair's_order": {"agree": 0, "disagree": 0, "too_close_to_tell": 1}, "mean_difference": 0.005, "mean_absolute_difference_as_percent_of_the_mean_size": 1.4, "mean_absolute_difference_in_changes_between_members_as_percent_of_their_mean_size": null}, "rev-vdW-DF2 against CCSD(T)-corrected": {"on_each_member's_sign": {"agree": 2, "disagree": 0}, "on_each_pair's_order": {"agree": 0, "disagree": 0, "too_close_to_tell": 1}, "mean_difference": 0.065, "mean_absolute_difference_as_percent_of_the_mean_size": 18.6, "mean_absolute_difference_in_changes_between_members_as_percent_of_their_mean_size": null}, "RPBE-D3 against CCSD(T)-corrected": {"on_each_member's_sign": {"agree": 2, "disagree": 0}, "on_each_pair's_order": {"agree": 0, "disagree": 0, "too_close_to_tell": 1}, "mean_difference": 0.09, "mean_absolute_difference_as_percent_of_the_mean_size": 25.7, "mean_absolute_difference_in_changes_between_members_as_percent_of_their_mean_size": null}, "HSE06-D3 against CCSD(T)-corrected": {"on_each_member's_sign": {"agree": 2, "disagree": 0}, "on_each_pair's_order": {"agree": 0, "disagree": 0, "too_close_to_tell": 1}, "mean_difference": -0.115, "mean_absolute_difference_as_percent_of_the_mean_size": 32.9, "mean_absolute_difference_in_changes_between_members_as_percent_of_their_mean_size": null}, "ωB97M-V against CCSD(T)-corrected": {"on_each_member's_sign": {"agree": 2, "disagree": 0}, "on_each_pair's_order": {"agree": 0, "disagree": 0, "too_close_to_tell": 1}, "mean_difference": -0.07, "mean_absolute_difference_as_percent_of_the_mean_size": 20.0, "mean_absolute_difference_in_changes_between_members_as_percent_of_their_mean_size": null}}}]}